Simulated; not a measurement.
{"material": "amorphous Si₇₃Y₂₇ oxynitride with 25% N", "family": "silicate, aluminate and oxynitride glasses", "design": {"Al": 0, "Mg": 0, "Sr": 0, "La": 0, "Y": 27, "Sc": 0, "Ta": 0, "Ti": 0, "nitrogen": 25}, "nominal_atomic_percent": {"Si": 27.47, "Y": 10.16, "O": 46.78, "N": 15.59}, "method": "One small cell of this glass, which a learned potential quenched from the melt. r²SCAN in the DFT code relaxed the atoms without spin, in a cell whose volume the potential had set, and HSE06 was run on the result. A gap lies between a cell's highest filled and lowest empty levels at Γ, so tail and defect states count. The formation energy is from the elements' crystals and O₂ and N₂ molecules, with no correction. The quench is many orders of magnitude faster than any real melt's, and the glass has no hydrogen or pores, so a deposited film may be denser or lighter. This composition may crystallise, unmix or lose nitrogen when it is really melted.", "check_against_measurements": "None of these values has been checked against measurements.", "atoms_in_the_cell": {"N": 12, "O": 36, "Si": 21, "Y": 8}, "shows_crystalline_order": false, "formation_energy_ev_per_atom": -2.639, "r2scan_gap_ev": 3.203, "hse06_gap_ev": 4.108, "relaxation": {"converged": true, "steps": 6, "energy_change_ev": -0.107, "largest_force_left_ev_per_angstrom": 0.049}, "structure_from_the_learned_potential": {"cubic_cell_side_angstrom": 10.051, "positions_angstrom": {"N": [[4.614, 7.133, 2.322], [2.766, 0.156, 5.391], [5.649, 6.458, 4.862], [8.078, 7.811, 6.017], [5.121, 6.043, 9.963], [7.142, 4.343, 8.693], [2.597, 7.518, 4.433], [4.346, 1.849, 3.334], [0.377, 8.676, 5.856], [3.015, 8.014, 9.884], [10.01, 7.135, 8.252], [7.594, 7.164, 9.543]], "O": [[7.302, 5.998, 2.69], [3.439, 4.879, 8.285], [1.454, 9.758, 8.663], [0.485, 3.125, 1.599], [9.905, 5.727, 0.448], [5.413, 8.92, 0.318], [7.939, 3.161, 1.046], [7.641, 2.698, 6.5], [5.138, 3.41, 0.134], [7.776, 5.241, 6.181], [3.576, 3.987, 5.058], [2.542, 1.562, 0.859], [5.946, 6.521, 7.431], [4.786, 1.393, 5.963], [9.711, 3.918, 7.365], [2.794, 8.004, 7.05], [9.941, 6.816, 4.048], [6.583, 1.503, 9.614], [3.828, 0.136, 8.06], [9.473, 1.158, 0.006], [5.191, 4.501, 2.981], [2.819, 4.318, 0.708], [2.276, 2.209, 6.991], [6.874, 0.268, 1.966], [7.515, 1.221, 4.405], [8.79, 9.647, 7.955], [1.37, 4.934, 3.508], [1.588, 5.602, 5.982], [9.551, 8.414, 0.68], [3.024, 9.333, 2.322], [9.072, 3.498, 4.231], [1.169, 3.088, 9.21], [9.265, 1.133, 2.506], [8.602, 8.974, 3.574], [4.844, 9.26, 4.083], [9.893, 1.647, 5.718]], "Si": [[9.323, 8.287, 7.228], [4.119, 4.675, 9.778], [8.088, 4.085, 7.251], [8.497, 2.28, 5.157], [6.879, 6.588, 6.007], [4.409, 3.418, 3.832], [9.256, 7.071, 9.798], [9.246, 2.146, 1.24], [4.524, 7.561, 0.581], [2.07, 8.688, 5.66], [6.741, 3.086, 9.842], [1.834, 2.987, 0.604], [2.839, 8.904, 8.48], [6.534, 6.047, 8.963], [3.776, 8.254, 3.284], [3.381, 1.069, 6.772], [5.782, 6.092, 3.189], [1.41, 6.229, 4.448], [7.962, 0.335, 3.123], [9.201, 8.112, 4.776], [4.26, 0.657, 4.559]], "Y": [[3.908, 5.94, 6.294], [4.756, 0.858, 1.188], [1.125, 5.223, 8.501], [0.22, 1.43, 7.937], [1.221, 3.396, 5.291], [7.582, 9.503, 9.911], [9.221, 5.051, 2.539], [1.372, 9.545, 0.857]]}}, "structure_relaxed_by_dft": {"cubic_cell_side_angstrom": 10.051, "positions_angstrom": {"N": [[4.611, 7.142, 2.33], [2.788, 0.133, 5.416], [5.647, 6.431, 4.871], [8.088, 7.8, 6.018], [5.111, 6.055, 9.965], [7.141, 4.356, 8.695], [2.606, 7.508, 4.453], [4.333, 1.854, 3.336], [0.385, 8.652, 5.865], [3.035, 8.049, 9.906], [10.013, 7.115, 8.247], [7.597, 7.175, 9.529]], "O": [[7.296, 6.003, 2.681], [3.452, 4.847, 8.291], [1.458, 9.754, 8.657], [0.498, 3.12, 1.598], [9.892, 5.713, 0.436], [5.438, 8.919, 0.338], [7.956, 3.168, 1.029], [7.617, 2.698, 6.501], [5.15, 3.414, 0.162], [7.764, 5.245, 6.184], [3.583, 4.005, 5.041], [2.583, 1.57, 0.84], [5.942, 6.532, 7.433], [4.765, 1.436, 5.944], [9.693, 3.903, 7.358], [2.798, 8.007, 7.067], [9.94, 6.822, 4.03], [6.583, 1.515, 9.584], [3.841, 0.139, 8.062], [9.472, 1.138, 0.019], [5.196, 4.501, 2.97], [2.828, 4.314, 0.712], [2.269, 2.201, 6.983], [6.894, 0.29, 1.971], [7.51, 1.234, 4.404], [8.804, 9.635, 7.949], [1.368, 4.932, 3.517], [1.561, 5.587, 5.99], [9.553, 8.399, 0.66], [2.955, 9.307, 2.343], [9.068, 3.512, 4.264], [1.153, 3.08, 9.214], [9.28, 1.166, 2.531], [8.613, 8.991, 3.573], [4.84, 9.285, 4.042], [9.881, 1.641, 5.725]], "Si": [[9.337, 8.273, 7.232], [4.122, 4.67, 9.785], [8.069, 4.083, 7.238], [8.49, 2.277, 5.173], [6.876, 6.594, 6.016], [4.399, 3.427, 3.811], [9.258, 7.057, 9.782], [9.254, 2.147, 1.237], [4.537, 7.569, 0.594], [2.074, 8.676, 5.68], [6.747, 3.092, 9.831], [1.844, 2.982, 0.591], [2.849, 8.913, 8.488], [6.528, 6.06, 8.97], [3.753, 8.26, 3.285], [3.392, 1.07, 6.783], [5.776, 6.094, 3.192], [1.401, 6.228, 4.463], [7.978, 0.358, 3.127], [9.202, 8.118, 4.78], [4.241, 0.66, 4.565]], "Y": [[3.915, 5.929, 6.311], [4.786, 0.859, 1.174], [1.094, 5.205, 8.469], [0.221, 1.415, 7.936], [1.191, 3.383, 5.281], [7.609, 9.494, 9.892], [9.219, 5.061, 2.521], [1.351, 9.539, 0.836]]}}, "run_times": ["a learned potential's quench at 7 K/ps in LAMMPS, 4 melts to a run, 4 runs (399 to 401 atoms): 4,854 to 5,860 s each on 4 vCPUs (AMD EPYC).", "a learned potential's quench of 6 small cells in LAMMPS (77 atoms): 257 s on 4 vCPUs (AMD EPYC).", "r²SCAN relaxation, 6 runs (77 to 80 atoms): 27 to 76 s each on 16 vCPUs (AMD EPYC).", "r²SCAN single point, 6 runs (77 to 80 atoms): 6 to 10 s each on 16 vCPUs (AMD EPYC).", "HSE06 single point, 6 runs (77 to 80 atoms): 12 to 27 s each on 16 vCPUs (AMD EPYC, Intel Xeon)."]}